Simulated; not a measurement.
{"material": "amorphous Si₉₃Mg₇ oxynitride with 18% N", "family": "silicate, aluminate and oxynitride glasses", "design": {"Al": 0, "Mg": 7, "Sr": 0, "La": 0, "Y": 0, "Sc": 0, "Ta": 0, "Ti": 0, "nitrogen": 18}, "nominal_atomic_percent": {"Si": 33.57, "Mg": 2.53, "O": 52.4, "N": 11.5}, "method": "One small cell of this glass, which a learned potential quenched from the melt. r²SCAN in the DFT code relaxed the atoms without spin, in a cell whose volume the potential had set, and HSE06 was run on the result. A gap lies between a cell's highest filled and lowest empty levels at Γ, so tail and defect states count. The formation energy is from the elements' crystals and O₂ and N₂ molecules, with no correction. The quench is many orders of magnitude faster than any real melt's, and the glass has no hydrogen or pores, so a deposited film may be denser or lighter. This composition may crystallise, unmix or lose nitrogen when it is really melted.", "check_against_measurements": "None of these values has been checked against measurements.", "atoms_in_the_cell": {"Mg": 2, "N": 10, "O": 43, "Si": 28}, "shows_crystalline_order": false, "formation_energy_ev_per_atom": -2.468, "r2scan_gap_ev": 4.114, "hse06_gap_ev": 5.069, "relaxation": {"converged": true, "steps": 7, "energy_change_ev": -0.101, "largest_force_left_ev_per_angstrom": 0.036}, "structure_from_the_learned_potential": {"cubic_cell_side_angstrom": 10.43, "positions_angstrom": {"Mg": [[1.097, 8.055, 7.427], [3.313, 9.545, 3.732]], "N": [[4.473, 4.755, 0.869], [6.594, 0.875, 8.414], [8.929, 4.298, 6.848], [9.987, 1.505, 7.6], [9.602, 0.542, 4.836], [1.437, 8.6, 0.941], [4.579, 9.901, 5.246], [5.97, 8.668, 7.285], [2.175, 5.509, 7.049], [0.578, 3.52, 8.788]], "O": [[7.821, 4.382, 1.311], [4.059, 0.086, 7.934], [0.084, 8.682, 3.477], [1.229, 5.154, 4.48], [3.66, 6.336, 4.983], [1.653, 6.179, 9.641], [8.474, 5.451, 9.345], [6.429, 6.444, 0.328], [3.228, 8.132, 6.877], [2.124, 8.86, 9.155], [4.866, 4.615, 3.485], [7.936, 2.312, 5.464], [5.226, 2.061, 4.524], [3.417, 3.726, 5.4], [3.322, 4.26, 8.989], [8.467, 9.711, 7.037], [7.716, 9.536, 9.576], [0.768, 6.376, 2.201], [3.413, 0.17, 0.542], [10.138, 6.762, 7.716], [4.784, 2.473, 7.121], [3.843, 7.324, 0.188], [7.048, 0.245, 4.065], [8.35, 2.214, 2.854], [8.127, 4.531, 4.062], [2.605, 7.89, 3.285], [0.538, 9.543, 6.174], [4.292, 2.392, 1.882], [6.194, 4.177, 5.818], [4.794, 0.095, 2.746], [0.958, 3.22, 6.084], [6.251, 0.836, 0.72], [8.835, 1.564, 10.071], [6.103, 6.864, 4.975], [2.383, 4.133, 2.435], [4.939, 6.229, 7.264], [10.192, 4.031, 2.482], [0.974, 0.787, 10.01], [6.213, 4.16, 9.484], [7.601, 6.527, 7.092], [1.788, 0.223, 3.926], [5.058, 6.928, 2.534], [4.557, 2.202, 9.662]], "Si": [[7.277, 5.094, 10.347], [8.875, 5.814, 7.783], [4.989, 1.397, 8.279], [5.452, 0.472, 4.26], [2.269, 7.552, 10.248], [1.041, 4.933, 2.893], [4.956, 6.205, 3.994], [4.939, 6.407, 0.985], [4.689, 0.925, 1.308], [8.25, 1.318, 4.216], [4.429, 9.369, 6.804], [6.201, 7.08, 6.617], [1.216, 7.926, 2.528], [8.597, 3.826, 2.646], [1.981, 4.407, 5.708], [7.16, 9.694, 8.003], [4.632, 3.861, 9.831], [0.483, 9.954, 4.446], [10.24, 3.205, 7.225], [1.833, 4.823, 8.679], [1.973, 9.993, 0.019], [3.985, 3.934, 2.259], [3.501, 6.512, 6.585], [4.91, 3.15, 5.676], [10.315, 1.795, 9.283], [7.797, 3.925, 5.572], [9.693, 0.205, 6.528], [7.396, 0.705, 9.961]]}}, "structure_relaxed_by_dft": {"cubic_cell_side_angstrom": 10.43, "positions_angstrom": {"Mg": [[1.075, 8.062, 7.416], [3.296, 9.573, 3.739]], "N": [[4.475, 4.761, 0.87], [6.575, 0.849, 8.426], [8.926, 4.297, 6.844], [9.965, 1.511, 7.59], [9.594, 0.549, 4.825], [1.456, 8.616, 0.972], [4.588, 9.9, 5.242], [5.969, 8.664, 7.29], [2.179, 5.485, 7.045], [0.562, 3.519, 8.766]], "O": [[7.809, 4.39, 1.312], [4.054, 0.088, 7.918], [0.08, 8.68, 3.492], [1.229, 5.145, 4.472], [3.664, 6.308, 4.989], [1.671, 6.182, 9.645], [8.487, 5.448, 9.358], [6.425, 6.464, 0.314], [3.215, 8.134, 6.854], [2.137, 8.852, 9.164], [4.874, 4.607, 3.479], [7.917, 2.311, 5.45], [5.244, 2.042, 4.53], [3.415, 3.703, 5.393], [3.321, 4.254, 9.004], [8.463, 9.705, 7.051], [7.765, 9.548, 9.581], [0.801, 6.39, 2.196], [3.408, 0.184, 0.552], [10.15, 6.737, 7.716], [4.774, 2.469, 7.122], [3.84, 7.326, 0.209], [7.055, 0.251, 4.041], [8.372, 2.23, 2.84], [8.135, 4.526, 4.062], [2.606, 7.914, 3.315], [0.518, 9.558, 6.186], [4.292, 2.396, 1.885], [6.186, 4.166, 5.819], [4.787, 0.097, 2.743], [0.955, 3.206, 6.074], [6.255, 0.84, 0.716], [8.835, 1.576, 10.073], [6.104, 6.845, 4.983], [2.386, 4.147, 2.423], [4.934, 6.235, 7.274], [10.195, 4.052, 2.465], [0.967, 0.777, 9.984], [6.213, 4.174, 9.486], [7.602, 6.535, 7.121], [1.775, 0.236, 3.936], [5.049, 6.92, 2.546], [4.564, 2.2, 9.663]], "Si": [[7.273, 5.11, 10.354], [8.882, 5.8, 7.795], [4.982, 1.395, 8.276], [5.465, 0.456, 4.246], [2.267, 7.559, 10.274], [1.047, 4.946, 2.879], [4.958, 6.189, 3.999], [4.946, 6.414, 0.995], [4.694, 0.929, 1.313], [8.247, 1.33, 4.195], [4.434, 9.372, 6.797], [6.206, 7.07, 6.627], [1.229, 7.934, 2.565], [8.6, 3.842, 2.638], [1.981, 4.389, 5.683], [7.158, 9.68, 8.019], [4.643, 3.856, 9.842], [0.476, 9.961, 4.44], [10.231, 3.193, 7.199], [1.837, 4.823, 8.69], [1.971, 9.991, 0.021], [3.985, 3.94, 2.259], [3.498, 6.509, 6.586], [4.91, 3.131, 5.668], [10.307, 1.798, 9.269], [7.791, 3.922, 5.562], [9.668, 0.204, 6.51], [7.397, 0.701, 9.956]]}}, "run_times": ["a learned potential's quench at 7 K/ps in LAMMPS, 4 melts to a run, 4 runs (399 atoms): 4,934 to 5,841 s each on 4 vCPUs (AMD EPYC).", "a learned potential's quench of 6 small cells in LAMMPS (83 atoms): 356 s on 4 vCPUs (AMD EPYC).", "r²SCAN relaxation, 6 runs (78 to 83 atoms): 16 to 60 s each on 16 vCPUs (AMD EPYC).", "r²SCAN single point, 6 runs (78 to 83 atoms): 7 to 10 s each on 16 vCPUs (AMD EPYC).", "HSE06 single point, 6 runs (78 to 83 atoms): 14 to 23 s each on 16 vCPUs (AMD EPYC)."]}